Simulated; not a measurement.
{"series": "Pairs of a vacancy of Ga with a defect on a site of As in In0.5Ga0.5As ordered in (001) planes, at the charge -2", "what_changes": "the partner", "about": "These values are gathered from the members' own records, and the series may have further members that aren't given here. A pair of members is compared in the methods that have both. The methods disagree on it if two put it in opposite orders, each by more than any stated margin, and it's otherwise too close to tell if one is within that margin. Signs are counted likewise. A percentage is null where the mean size is within the margin. Agreement between methods doesn't show that they're right.", "quantities": [{"quantity": "the relaxation volume with the Fermi level tied to the valence band's edge, in Å³", "methods_and_checks": ["Plane-wave PAW DFT, from supercells' stresses, with each method on its own lattice. Against measurements, and as a share of their mean size, HSE06 missed the volumes of 12 dopants in Si, Ge, GaAs and diamond by 20% on average, the pressure shifts of 16 levels in Si, Ge, GaAs and InP by 19%, and the traceless dipoles of 6 defects in Si and diamond by 26%, with every clear sign right. Most of those levels' shifts are largely the band's own. No other host was checked, and so no oxide or nitride."], "members": [{"member": "S on a site of As", "HSE06": -15.5, "DD-r²SCAN": -15.1, "r²SCAN": -15.9, "HSEsol": -17.7}, {"member": "Te on a site of As", "HSE06": -4.3, "DD-r²SCAN": -3.2, "r²SCAN": -3.8}, {"member": "a vacancy of As", "HSE06": -27.3, "DD-r²SCAN": -27.2, "r²SCAN": -28.2}], "agreement": {"margin": 0.7, "all methods": {"on_each_member's_sign": {"agree": 3, "disagree": 0}, "on_each_pair's_order": {"agree": 3, "disagree": 0}}, "DD-r²SCAN against HSE06": {"on_each_member's_sign": {"agree": 3, "disagree": 0}, "on_each_pair's_order": {"agree": 3, "disagree": 0}, "mean_difference": 0.533, "mean_absolute_difference_as_percent_of_the_mean_size": 3.4, "mean_absolute_difference_in_changes_between_members_as_percent_of_their_mean_size": 4.3}, "r²SCAN against HSE06": {"on_each_member's_sign": {"agree": 3, "disagree": 0}, "on_each_pair's_order": {"agree": 3, "disagree": 0}, "mean_difference": -0.267, "mean_absolute_difference_as_percent_of_the_mean_size": 3.8, "mean_absolute_difference_in_changes_between_members_as_percent_of_their_mean_size": 6.1}}}]}